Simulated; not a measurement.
{"material": "amorphous Ge₄₀Sb₁₁S₄₉", "family": "chalcogenide glasses", "design": {"Ge": 40, "As": 0, "Sb": 11, "Si": 0, "Ga": 0, "chalcogens": {"S": 100}}, "nominal_atomic_percent": {"Ge": 40, "Sb": 11, "S": 49.0}, "method": "One small cell of this glass, which a learned potential quenched from the melt. r²SCAN-D3 in the DFT code relaxed the atoms without spin, in a cell whose volume the potential had set, and HSE06 was run on the result. A gap lies between a cell's highest filled and lowest empty levels at Γ. The gap without tail states leaves about four orbitals per hundred atoms out of each band. The formation energy is from the elements' crystals, with no correction. The quench is many orders of magnitude faster than any real melt's, and the glass has no hydrogen or pores, so a deposited film may be denser or lighter. This composition may crystallise or unmix when it is really melted. In tests r²SCAN-D3 lowered the potential's resting cells by 20 to 75 meV/atom, so the potential's structures are approximate.", "check_against_measurements": "None of these values has been checked against measurements.", "atoms_in_the_cell": {"Ge": 32, "S": 39, "Sb": 8}, "shows_crystalline_order": false, "formation_energy_ev_per_atom": -0.163, "r2scan_gap_ev": 0.577, "r2scan_gap_without_tail_states_ev": 1.726, "hse06_gap_ev": 0.929, "hse06_gap_without_tail_states_ev": 2.159, "relaxation": {"converged": true, "steps": 24, "energy_change_ev": -3.16, "largest_force_left_ev_per_angstrom": 0.026}, "structure_from_the_learned_potential": {"cubic_cell_side_angstrom": 12.652, "positions_angstrom": {"Ge": [[9.368, 2.039, 1.12], [3.681, 12.51, 10.905], [7.181, 1.093, 1.656], [3.287, 8.547, 3.498], [1.558, 12.642, 8.923], [0.292, 11.868, 3.948], [9.846, 4.2, 9.272], [5.414, 2.933, 6.7], [11.585, 4.231, 12.198], [4.716, 5.328, 11.997], [10.92, 5.637, 6.615], [7.635, 1.498, 9.945], [9.514, 0.962, 4.505], [8.427, 5.318, 2.036], [5.578, 0.298, 7.421], [6.831, 11.81, 0.002], [9.76, 9.458, 0.574], [10.527, 6.417, 2.994], [5.326, 2.699, 1.259], [2.753, 2.998, 4.266], [11.384, 0.655, 0.73], [8.287, 11.241, 7.448], [6.541, 8.426, 2.269], [4.741, 4.974, 2.076], [8.923, 10.509, 9.737], [11.475, 10.962, 12.26], [3.116, 1.504, 1.338], [12.131, 4.0, 3.078], [11.414, 10.214, 9.846], [6.545, 5.223, 3.782], [0.138, 9.622, 2.672], [11.87, 11.333, 6.24]], "S": [[7.26, 6.855, 0.647], [0.554, 2.263, 4.538], [7.031, 3.647, 5.285], [4.396, 8.623, 1.556], [9.324, 3.977, 12.508], [0.444, 5.479, 6.232], [0.434, 9.466, 6.646], [3.226, 10.632, 4.269], [5.637, 3.21, 11.762], [8.755, 12.318, 11.241], [3.383, 3.826, 6.247], [0.06, 2.889, 1.0], [7.421, 8.974, 10.42], [12.002, 3.597, 10.123], [5.706, 12.603, 9.814], [1.221, 7.731, 3.252], [9.745, 6.783, 5.14], [7.369, 0.371, 3.752], [10.406, 3.414, 6.845], [9.732, 10.588, 5.828], [5.982, 3.855, 8.695], [1.45, 7.524, 10.026], [10.573, 8.813, 2.614], [6.203, 10.78, 6.77], [3.876, 12.131, 0.442], [0.746, 10.058, 0.532], [10.938, 12.379, 2.833], [2.596, 4.689, 2.816], [2.469, 10.867, 9.999], [11.928, 6.376, 0.04], [2.474, 12.639, 6.857], [10.422, 6.406, 8.625], [2.396, 4.653, 11.765], [3.79, 1.18, 3.6], [7.853, 10.296, 1.56], [4.124, 7.303, 5.147], [9.83, 3.028, 3.18], [8.054, 0.883, 7.6], [2.473, 1.608, 10.234]], "Sb": [[5.025, 6.058, 9.233], [1.652, 7.082, 12.438], [2.203, 5.318, 9.33], [9.043, 7.494, 11.513], [6.55, 7.649, 4.929], [0.295, 3.103, 6.972], [11.59, 12.61, 8.65], [2.814, 10.173, 6.677]]}}, "structure_relaxed_by_dft": {"cubic_cell_side_angstrom": 12.652, "positions_angstrom": {"Ge": [[9.276, 1.982, 1.065], [3.64, 12.417, 10.857], [7.113, 1.027, 1.482], [3.227, 8.58, 3.553], [1.516, 12.566, 8.88], [0.361, 11.968, 3.932], [9.937, 3.922, 8.979], [5.639, 3.744, 7.359], [11.654, 3.467, 11.979], [4.781, 5.482, 12.206], [11.041, 5.81, 6.792], [7.337, 1.24, 9.987], [9.515, 1.109, 4.47], [8.434, 5.058, 2.02], [5.565, 0.318, 7.158], [6.684, 11.576, 12.616], [9.741, 9.471, 0.754], [10.321, 6.248, 3.279], [5.4, 2.679, 0.897], [2.818, 2.999, 4.177], [11.116, 0.432, 0.857], [8.262, 11.183, 7.492], [6.47, 8.537, 2.334], [4.923, 4.791, 2.103], [9.045, 10.433, 9.741], [11.463, 10.942, 12.278], [3.14, 1.661, 1.108], [12.244, 4.508, 2.794], [11.587, 10.171, 9.812], [6.726, 5.314, 3.83], [0.057, 9.613, 2.867], [11.892, 11.295, 6.219]], "S": [[7.203, 6.932, 0.824], [0.658, 2.473, 4.631], [6.829, 3.715, 5.392], [4.331, 8.752, 1.605], [9.435, 3.318, 11.957], [0.61, 5.87, 6.469], [0.398, 9.378, 6.763], [3.126, 10.636, 4.345], [5.914, 3.682, 11.531], [8.675, 12.241, 11.138], [3.366, 3.849, 6.172], [0.132, 1.955, 0.55], [7.531, 8.892, 10.432], [12.208, 3.513, 9.884], [5.551, 12.222, 9.647], [1.202, 7.68, 3.27], [9.84, 6.975, 5.371], [7.405, 0.626, 3.674], [10.706, 3.576, 6.67], [9.692, 10.646, 5.848], [6.042, 5.987, 8.031], [0.899, 7.215, 10.206], [10.554, 8.628, 2.722], [6.261, 10.785, 6.572], [3.82, 12.114, 0.37], [0.537, 9.858, 0.614], [10.823, 12.274, 2.971], [2.679, 4.637, 2.64], [2.301, 10.795, 10.063], [11.801, 5.516, 0.429], [2.647, 12.509, 6.931], [10.189, 6.283, 8.748], [2.483, 4.575, 11.878], [3.923, 1.304, 3.387], [7.863, 10.349, 1.786], [4.104, 7.29, 5.111], [10.037, 3.101, 2.966], [8.085, 0.806, 7.76], [2.471, 1.529, 10.141]], "Sb": [[4.652, 7.012, 9.746], [1.328, 6.742, 12.564], [2.316, 5.319, 9.48], [8.954, 7.447, 11.804], [6.552, 7.709, 4.99], [0.802, 3.43, 6.916], [11.583, 12.652, 8.528], [2.772, 10.008, 6.74]]}}, "run_times": ["a learned potential's quench at 0.5 K/ps in LAMMPS, 4 melts to a run, 4 runs (400 atoms): 6,328 to 6,832 s each on 4 vCPUs (AMD EPYC).", "a learned potential's quench of 6 small cells in LAMMPS (79 atoms): 219 s on 4 vCPUs (AMD EPYC).", "r²SCAN-D3 relaxation, 6 runs (77 to 82 atoms): 95 to 234 s each on 16 vCPUs (Intel Xeon).", "r²SCAN-D3 single point, 6 runs (77 to 82 atoms): 8 to 20 s each on 16 vCPUs (Intel Xeon).", "HSE06 single point, 6 runs (77 to 82 atoms): 19 to 39 s each on 16 vCPUs (Intel Xeon)."]}